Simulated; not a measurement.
{"material": "P6₃/m Ba₄Ta₂O₉(10-10) on R-3m CuAlO₂(01-12)", "family": "junctions of semiconductors and insulators", "design": {"substrate": "CuAlO2", "film": "Ba4Ta2O9", "fit": 1}, "method": "One abrupt interface between two stoichiometric slabs in vacuum, at 0 K, with the film strained to the substrate. Indices are on the axes of each space group's standard setting. Each crystal was relaxed beforehand in r²SCAN+rVV10 in VASP. The learned potential PET-MAD ranked its faces and endings, and with D3 chose the arrangement, and but for magnetic metals and some other magnets set the film's thinning and inner displacements and each slab's far face, which DFT holds as they are. r²SCAN+rVV10 in our DFT code (PAW, 480 eV, dipole correction) relaxed up to 6 Å on each side of the interface, and the same atoms of each slab alone, for up to three pairs of endings. The values are those of the pair with the highest work of separation less the cost of its two cuts, which is the potential's less what the bare slabs gain in DFT. Band edges are those of the unstrained bulk crystals in HSE06, plus any spin–orbit shift from r²SCAN in VASP, lined up by the atoms' potentials in each slab's middle, and followed to the interface along any field there.", "check_against_measurements": {"summary": "The valence offsets were compared with published measurements on 103 pairs, whatever face was measured, and the conduction offsets on 40, many of them derived from measured gaps. They were 0.91 and 0.93 eV off (root mean square). Half of the valence offsets were within 0.38 eV, but 19 missed by over 1 eV, and the worst by 3.9 eV. Sorted afterwards, those with a face that is said to be made neutral by a partly filled plane, or with a warning of a field, did no better than predicting no change, and those with a gap of over 6 eV were about 1.2 eV off. The work and the dipole are unchecked. About a fifth of the library was added after this comparison: most of its magnets, ordered alloys and semimetals, every crystal of over 24 atoms, and those with Pr, Nd or a noble gas.", "properties": {"valence offset": {"bar": "missed, with a mean error in a change of 0.92 eV, against a bar of 0.35 and 1.76 for predicting no change", "least_change_taken_as_resolved": "0.95 eV"}, "conduction offset": {"bar": "missed, with a mean error in a change of 0.70 eV, against a bar of 0.35 and 1.42 for predicting no change", "least_change_taken_as_resolved": "0.95 eV"}}}, "known_limit": "Our DFT code often warns that a k-mesh, which is shifted off Γ, lacks the crystal's symmetry. For 107 bulk crystals with that warning, the HSE06 gaps were within 0.1 eV of VASP's. Its effect on the slabs is untested.", "warnings": ["Only those faces of Ba₄Ta₂O₉ that have small cells were tried, so it may have one of lower energy.", "Nothing tests how far the two crystals would react in time, or whether this interface could be grown. Other faces, endings or oxygen contents can give very different values."], "caution": "Some of these results are doubtful; see the notes after them.", "substrate": {"formula": "CuAlO2", "space_group": "R-3m", "lattice_lengths_A": [2.834, 2.834, 16.945], "face": "(01-12)", "cells_in_the_ending": 1, "outer_planes_before_relaxing": "O, CuAl at 0.5 Å, O at 1.0 Å, O at 2.4 Å", "on_the_relaxed_bare_face": "each element's outermost atom lies at a depth of 0.0 Å for O, 0.5 Å for Cu and 0.6 Å for Al", "hse06_gap_eV": 3.5, "r2scan_rvv10_gap_without_spin_orbit_coupling_eV": 2.24, "spin_orbit_coupling_included": true, "bare_ionisation_energy_eV": 5.93, "bare_electron_affinity_eV": 2.43}, "film": {"formula": "Ba4Ta2O9", "space_group": "P6_3/m", "lattice_lengths_A": [6.069, 6.069, 16.417], "face": "(10-10)", "cells_in_the_ending": 1, "outer_planes_before_relaxing": "Ba₂O₂, O at 0.7 Å, O at 1.2 Å, Ta₂ at 1.8 Å (the cut goes through a plane of O₃, and leaves it partly filled, with O)", "on_the_relaxed_bare_face": "each element's outermost atom lies at a depth of 0.0 Å for O, 0.1 Å for Ba and 1.6 Å for Ta", "note": "The lattice lengths are the unstrained crystal's, and the bare levels the strained film's.", "hse06_gap_eV": 5.6, "r2scan_rvv10_gap_without_spin_orbit_coupling_eV": 4.56, "spin_orbit_coupling_included": true, "bare_ionisation_energy_eV": 4.66, "bare_electron_affinity_eV": -0.94}, "fit": "1 cell of Ba₄Ta₂O₉(10-10) on 6 of CuAlO₂(01-12), with [1-210] along [01-1-1], in 100.0 Å² and 312 atoms; the film is strained by +3.6% and −3.1% in the plane and +0.2% along its normal", "values": {"valence_offset_eV": -0.77, "conduction_offset_eV": 1.34, "work_of_separation_J_per_m2": 0.76, "shortest_distance_across_A": 1.89, "interface_dipole_eV": -2.03, "alignment": "straddling (type I), with the lower conduction edge in CuAlO₂ and the higher valence edge in CuAlO₂"}, "standard_errors": {}, "definitions": {"valence_offset_eV": "The film's valence edge less the substrate's.", "conduction_offset_eV": "The film's conduction edge less the substrate's.", "work_of_separation_J_per_m2": "The energy to part the interface into two relaxed slabs, with the film still strained.", "shortest_distance_across_A": "The shortest distance between an atom of the substrate and one of the film.", "interface_dipole_eV": "How far joining raises the film's levels against the substrate's, from where a common vacuum level puts them."}, "search": ["the learned potential PET-MAD, with D3's dispersion, relaxed 32 placings, and has a work of separation of 0.76 J/m² for this one", "CuAlO₂ ends, before relaxing and in one cell of its face, in O, CuAl at 0.5 Å, O at 1.0 Å, O at 2.4 Å", "Ba₄Ta₂O₉ ends, before relaxing and in one cell of its face, in Ba₂O₂, O at 0.7 Å, O at 1.2 Å, Ta₂ at 1.8 Å (the cut goes through a plane of O₃, and leaves it partly filled, with O)"], "other_endings": [], "bonding": "shortest distance across 1.89 Å (O–Al, the film's atom first); contacts within 1.17 times their covalent radii and 0.7 Å of both atoms' shortest: O–Al 2.0 per nm² at 1.89 Å, Ba–O 4.0 per nm² at 2.57–3.04 Å, Ba–Cu 4.0 per nm² at 2.94–3.27 Å", "structure": {"cell_A": [[0.0, 5.881, 0.0], [-17.006, 0.0, 0.0], [0.0, 0.0, 56.0]], "symbols": "O Cu Al O O Cu Al O O Cu Al O O Cu Al O O Cu Al O O Cu Al O O Cu Al O O Cu Al O O Cu Al O O Cu Al O O Cu Al O O Cu Al O O Cu Al O O Cu Al O O Cu Al O O Cu Al O O Cu Al O O Cu Al O O Cu Al O O Cu Al O O Cu Al O O Cu Al O O Cu Al O O Cu Al O O Cu Al O O Cu Al O O Cu Al O O Cu Al O O Cu Al O O Cu Al O O Cu Al O O Cu Al O O Cu Al O O Cu Al O O Cu Al O O Cu Al O O Cu Al O O Cu Al O O Cu Al O O Cu Al O O Cu Al O O Cu Al O O Cu Al O O Cu Al O O Cu Al O O Cu Al O O Cu Al O O Cu Al O Ba Ba O O O O Ta Ta O O O O O Ba Ba Ba Ba O O O O O Ba Ba Ta Ta O O O O O O O O Ba Ba Ta Ta O O O O O Ba Ba Ba Ba O O O O O Ba Ba Ta Ta O O O O O O O O Ba Ba Ta Ta O O O O O Ba Ba Ba Ba O O O O O Ba Ba Ta Ta O O O O O O O O Ba Ba Ta Ta O O O O O Ba Ba Ba Ba O O O O O Ta Ta O O O O Ba Ba", "substrate_atoms": 192, "positions_from_the_learned_potential_A": [[-12.76, 2.82, 7.18], [-12.75, 1.03, 7.66], [-14.17, 3.79, 7.74], [-12.76, 5.09, 8.09], [-14.17, 3.54, 9.57], [-14.17, 1.75, 10.05], [-12.76, 4.71, 10.02], [-14.17, 5.85, 10.52], [-12.75, 4.25, 11.87], [-12.75, 2.47, 12.38], [-14.17, 5.41, 12.38], [-12.75, 0.68, 12.9], [-14.17, 4.94, 14.22], [-14.17, 3.15, 14.74], [-12.75, 0.21, 14.74], [-14.17, 1.36, 15.26], [-12.75, 5.62, 16.58], [-12.75, 3.83, 17.1], [-14.17, 0.89, 17.1], [-12.75, 2.04, 17.61], [-14.17, 0.42, 18.94], [-14.17, 4.51, 19.45], [-12.75, 1.57, 19.45], [-14.19, 2.73, 19.95], [-12.75, 1.14, 21.28], [-12.75, 5.23, 21.65], [-14.2, 2.31, 21.8], [-12.76, 3.46, 22.17], [-14.12, 1.89, 23.66], [-14.05, 0.05, 23.76], [-12.76, 3.18, 23.99], [-14.15, 4.22, 24.47], [-9.92, 2.82, 7.18], [-9.92, 1.03, 7.66], [-11.34, 3.79, 7.74], [-9.92, 5.09, 8.09], [-11.34, 3.54, 9.57], [-11.34, 1.75, 10.05], [-9.92, 4.71, 10.02], [-11.34, 5.85, 10.52], [-9.92, 4.25, 11.87], [-9.92, 2.47, 12.38], [-11.34, 5.41, 12.38], [-9.92, 0.68, 12.9], [-11.34, 4.94, 14.22], [-11.34, 3.15, 14.74], [-9.92, 0.21, 14.74], [-11.34, 1.36, 15.26], [-9.92, 5.62, 16.58], [-9.92, 3.83, 17.1], [-11.34, 0.89, 17.1], [-9.92, 2.04, 17.61], [-11.34, 0.42, 18.94], [-11.34, 4.51, 19.45], [-9.92, 1.57, 19.45], [-11.32, 2.73, 19.95], [-9.91, 1.11, 21.31], [-9.88, 5.2, 21.8], [-11.31, 2.31, 21.8], [-9.89, 3.42, 22.32], [-11.39, 1.89, 23.66], [-11.46, 0.05, 23.76], [-9.96, 2.99, 24.37], [-11.37, 4.23, 24.47], [-7.09, 2.82, 7.18], [-7.09, 1.03, 7.66], [-8.5, 3.79, 7.74], [-7.09, 5.09, 8.09], [-8.5, 3.54, 9.57], [-8.5, 1.75, 10.05], [-7.09, 4.71, 10.02], [-8.5, 5.85, 10.52], [-7.09, 4.25, 11.87], [-7.09, 2.47, 12.38], [-8.5, 5.41, 12.38], [-7.09, 0.68, 12.9], [-8.5, 4.94, 14.22], [-8.5, 3.15, 14.74], [-7.09, 0.21, 14.74], [-8.5, 1.36, 15.26], [-7.09, 5.62, 16.58], [-7.09, 3.83, 17.1], [-8.5, 0.89, 17.1], [-7.09, 2.04, 17.61], [-8.5, 0.42, 18.94], [-8.5, 4.51, 19.45], [-7.09, 1.57, 19.45], [-8.5, 2.73, 19.97], [-7.09, 1.13, 21.32], [-7.08, 5.23, 21.79], [-8.52, 2.28, 21.84], [-7.08, 3.44, 22.29], [-8.47, 1.86, 23.78], [-8.4, 0.03, 24.11], [-7.1, 3.19, 24.12], [-8.52, 4.16, 24.73], [-4.25, 2.82, 7.18], [-4.25, 1.03, 7.66], [-5.67, 3.79, 7.74], [-4.25, 5.09, 8.09], [-5.67, 3.54, 9.57], [-5.67, 1.75, 10.05], [-4.25, 4.71, 10.02], [-5.67, 5.85, 10.52], [-4.25, 4.25, 11.87], [-4.25, 2.47, 12.38], [-5.67, 5.41, 12.38], [-4.25, 0.68, 12.9], [-5.67, 4.94, 14.22], [-5.67, 3.15, 14.74], [-4.25, 0.21, 14.74], [-5.67, 1.36, 15.26], [-4.25, 5.62, 16.58], [-4.25, 3.83, 17.1], [-5.67, 0.89, 17.1], [-4.25, 2.04, 17.61], [-5.67, 0.42, 18.94], [-5.67, 4.51, 19.45], [-4.25, 1.57, 19.45], [-5.67, 2.73, 19.97], [-4.25, 1.12, 21.32], [-4.25, 5.23, 21.8], [-5.67, 2.27, 21.83], [-4.25, 3.44, 22.28], [-5.67, 1.89, 23.76], [-5.66, 0.07, 24.19], [-4.25, 3.18, 24.11], [-5.67, 4.16, 24.68], [-1.42, 2.82, 7.18], [-1.42, 1.03, 7.66], [-2.83, 3.79, 7.74], [-1.42, 5.09, 8.09], [-2.84, 3.54, 9.57], [-2.83, 1.75, 10.05], [-1.42, 4.71, 10.02], [-2.83, 5.85, 10.52], [-1.42, 4.25, 11.87], [-1.42, 2.47, 12.38], [-2.83, 5.41, 12.38], [-1.42, 0.68, 12.9], [-2.83, 4.94, 14.22], [-2.83, 3.15, 14.74], [-1.42, 0.21, 14.74], [-2.83, 1.36, 15.26], [-1.42, 5.62, 16.58], [-1.42, 3.83, 17.1], [-2.83, 0.89, 17.1], [-1.42, 2.04, 17.61], [-2.83, 0.42, 18.94], [-2.83, 4.51, 19.45], [-1.42, 1.57, 19.45], [-2.83, 2.73, 19.97], [-1.42, 1.13, 21.32], [-1.42, 5.23, 21.79], [-2.83, 2.27, 21.83], [-1.42, 3.44, 22.29], [-2.84, 1.89, 23.77], [-2.84, 0.07, 24.19], [-1.41, 3.19, 24.12], [-2.83, 4.16, 24.68], [-15.59, 2.82, 7.18], [-15.59, 1.03, 7.66], [-0.0, 3.79, 7.74], [-15.59, 5.09, 8.09], [-0.0, 3.54, 9.57], [-17.0, 1.75, 10.05], [-15.59, 4.71, 10.02], [-0.0, 5.85, 10.52], [-15.59, 4.25, 11.87], [-15.59, 2.47, 12.38], [0.0, 5.41, 12.38], [-15.59, 0.68, 12.9], [-17.01, 4.94, 14.22], [0.0, 3.15, 14.74], [-15.59, 0.21, 14.74], [0.0, 1.36, 15.26], [-15.59, 5.62, 16.58], [-15.59, 3.83, 17.1], [-17.01, 0.89, 17.1], [-15.59, 2.04, 17.61], [0.0, 0.42, 18.94], [0.0, 4.51, 19.45], [-15.59, 1.57, 19.45], [-0.0, 2.73, 19.97], [-15.6, 1.11, 21.31], [-15.62, 5.2, 21.8], [-16.99, 2.28, 21.84], [-15.62, 3.42, 22.32], [-0.03, 1.86, 23.78], [-0.11, 0.03, 24.1], [-15.55, 2.99, 24.36], [-16.99, 4.16, 24.73], [-2.33, 2.56, 48.8], [-6.18, 2.57, 48.79], [-6.61, 0.04, 48.82], [-1.91, 0.04, 48.82], [-4.25, 4.25, 48.09], [-4.26, 1.12, 47.73], [-5.76, 5.52, 47.22], [-2.74, 5.51, 47.22], [-1.85, 3.91, 46.71], [-6.65, 3.91, 46.7], [-6.6, 0.89, 46.06], [-1.9, 0.89, 46.07], [-4.25, 5.3, 45.64], [-4.25, 2.58, 45.42], [-12.75, 2.56, 45.08], [-0.02, 2.6, 45.31], [-8.48, 2.59, 45.31], [-12.76, 5.71, 45.05], [-10.44, 4.09, 44.67], [-15.05, 4.05, 44.65], [-15.21, 1.16, 44.21], [-10.34, 1.2, 44.23], [-2.31, 5.57, 43.71], [-6.19, 5.55, 43.71], [-11.23, 5.5, 43.72], [-14.28, 5.48, 43.71], [-6.64, 2.9, 43.56], [-1.87, 2.95, 43.57], [-12.74, 4.1, 42.99], [-4.24, 1.41, 42.89], [-12.76, 0.91, 42.71], [-4.27, 4.02, 42.45], [-10.36, 5.22, 42.03], [-15.12, 5.19, 42.01], [-14.71, 2.57, 41.89], [-10.81, 2.6, 41.9], [-5.76, 2.58, 41.91], [-2.75, 2.6, 41.91], [-1.85, 1.02, 41.41], [-6.57, 0.96, 41.39], [-6.65, 3.78, 40.75], [-1.91, 3.83, 40.75], [-4.25, 2.35, 40.39], [-4.25, 5.52, 40.16], [-12.76, 5.55, 40.14], [-0.0, 5.53, 40.15], [-8.5, 5.53, 40.15], [-12.76, 2.84, 39.92], [-10.35, 1.42, 39.56], [-15.1, 1.36, 39.56], [-15.15, 4.17, 38.9], [-10.44, 4.23, 38.93], [-2.3, 2.62, 38.41], [-6.21, 2.59, 38.41], [-11.25, 2.61, 38.41], [-14.26, 2.59, 38.4], [-6.64, 5.86, 38.29], [-1.89, 0.01, 38.3], [-12.73, 1.17, 37.85], [-4.24, 4.35, 37.62], [-12.77, 3.78, 37.42], [-4.27, 1.08, 37.19], [-10.36, 2.28, 36.76], [-15.12, 2.25, 36.74], [-14.71, 5.51, 36.63], [-10.81, 5.54, 36.63], [-5.76, 5.52, 36.64], [-2.75, 5.54, 36.65], [-1.85, 3.96, 36.15], [-6.57, 3.9, 36.12], [-6.65, 0.83, 35.48], [-1.91, 0.89, 35.49], [-4.25, 5.29, 35.12], [-4.25, 2.58, 34.9], [-12.76, 2.61, 34.88], [-0.0, 2.59, 34.89], [-8.5, 2.59, 34.89], [-12.76, 5.78, 34.65], [-10.35, 4.36, 34.29], [-15.1, 4.3, 34.29], [-15.15, 1.23, 33.63], [-10.44, 1.29, 33.66], [-2.3, 5.56, 33.15], [-6.21, 5.53, 33.14], [-11.25, 5.55, 33.14], [-14.26, 5.53, 33.13], [-6.64, 2.92, 33.02], [-1.89, 2.95, 33.04], [-12.74, 4.11, 32.55], [-4.25, 1.35, 32.33], [-12.77, 0.84, 32.15], [-4.26, 4.04, 32.05], [-10.35, 5.25, 31.49], [-15.15, 5.19, 31.48], [-14.7, 2.55, 31.29], [-10.82, 2.57, 31.29], [-5.77, 2.63, 31.33], [-2.74, 2.65, 31.34], [-1.8, 1.09, 30.84], [-6.68, 1.05, 30.82], [-6.55, 4.04, 30.37], [-1.97, 4.07, 30.39], [-4.25, 2.42, 29.99], [-4.26, 5.56, 29.95], [-12.76, 5.5, 29.61], [-0.0, 5.5, 29.8], [-8.5, 5.51, 29.78], [-12.76, 2.6, 29.43], [-10.43, 1.17, 28.79], [-15.09, 1.16, 28.8], [-15.14, 4.0, 28.64], [-10.38, 4.0, 28.65], [-11.28, 2.56, 27.82], [-14.24, 2.56, 27.82], [-12.76, 1.18, 27.2], [-12.76, 3.85, 27.16], [-10.31, 2.45, 26.15], [-15.21, 2.45, 26.15], [-15.02, 5.52, 26.51], [-10.5, 5.52, 26.51]], "relaxed_positions_A": [[-12.76, 2.82, 7.18], [-12.75, 1.03, 7.66], [-14.17, 3.79, 7.74], [-12.76, 5.09, 8.09], [-14.17, 3.54, 9.57], [-14.17, 1.75, 10.05], [-12.76, 4.71, 10.02], [-14.17, 5.85, 10.52], [-12.75, 4.25, 11.87], [-12.75, 2.47, 12.38], [-14.17, 5.41, 12.38], [-12.75, 0.68, 12.9], [-14.17, 4.94, 14.22], [-14.17, 3.15, 14.74], [-12.75, 0.21, 14.74], [-14.17, 1.36, 15.26], [-12.75, 5.62, 16.58], [-12.75, 3.83, 17.1], [-14.17, 0.89, 17.1], [-12.75, 2.04, 17.61], [-14.17, 0.42, 18.94], [-14.17, 4.51, 19.45], [-12.75, 1.57, 19.45], [-14.19, 2.73, 19.95], [-12.75, 1.14, 21.28], [-12.75, 5.22, 21.65], [-14.2, 2.3, 21.8], [-12.75, 3.45, 22.18], [-14.13, 1.87, 23.65], [-14.07, 0.03, 23.76], [-12.75, 3.16, 24.0], [-14.15, 4.2, 24.46], [-9.92, 2.82, 7.18], [-9.92, 1.03, 7.66], [-11.34, 3.79, 7.74], [-9.92, 5.09, 8.09], [-11.34, 3.54, 9.57], [-11.34, 1.75, 10.05], [-9.92, 4.71, 10.02], [-11.34, 5.85, 10.52], [-9.92, 4.25, 11.87], [-9.92, 2.47, 12.38], [-11.34, 5.41, 12.38], [-9.92, 0.68, 12.9], [-11.34, 4.94, 14.22], [-11.34, 3.15, 14.74], [-9.92, 0.21, 14.74], [-11.34, 1.36, 15.26], [-9.92, 5.62, 16.58], [-9.92, 3.83, 17.1], [-11.34, 0.89, 17.1], [-9.92, 2.04, 17.61], [-11.34, 0.42, 18.94], [-11.34, 4.51, 19.45], [-9.92, 1.57, 19.45], [-11.32, 2.73, 19.95], [-9.91, 1.1, 21.3], [-9.88, 5.19, 21.78], [-11.31, 2.3, 21.8], [-9.89, 3.41, 22.31], [-11.38, 1.87, 23.65], [-11.44, 0.03, 23.76], [-9.96, 2.97, 24.37], [-11.36, 4.2, 24.46], [-7.09, 2.82, 7.18], [-7.09, 1.03, 7.66], [-8.5, 3.79, 7.74], [-7.09, 5.09, 8.09], [-8.5, 3.54, 9.57], [-8.5, 1.75, 10.05], [-7.09, 4.71, 10.02], [-8.5, 5.85, 10.52], [-7.09, 4.25, 11.87], [-7.09, 2.47, 12.38], [-8.5, 5.41, 12.38], [-7.09, 0.68, 12.9], [-8.5, 4.94, 14.22], [-8.5, 3.15, 14.74], [-7.09, 0.21, 14.74], [-8.5, 1.36, 15.26], [-7.09, 5.62, 16.58], [-7.09, 3.83, 17.1], [-8.5, 0.89, 17.1], [-7.09, 2.04, 17.61], [-8.5, 0.42, 18.94], [-8.5, 4.51, 19.45], [-7.09, 1.57, 19.45], [-8.5, 2.73, 19.97], [-7.09, 1.12, 21.32], [-7.08, 5.22, 21.78], [-8.52, 2.27, 21.84], [-7.08, 3.43, 22.29], [-8.47, 1.85, 23.77], [-8.42, 0.01, 24.09], [-7.1, 3.17, 24.11], [-8.52, 4.15, 24.72], [-4.25, 2.82, 7.18], [-4.25, 1.03, 7.66], [-5.67, 3.79, 7.74], [-4.25, 5.09, 8.09], [-5.67, 3.54, 9.57], [-5.67, 1.75, 10.05], [-4.25, 4.71, 10.02], [-5.67, 5.85, 10.52], [-4.25, 4.25, 11.87], [-4.25, 2.47, 12.38], [-5.67, 5.41, 12.38], [-4.25, 0.68, 12.9], [-5.67, 4.94, 14.22], [-5.67, 3.15, 14.74], [-4.25, 0.21, 14.74], [-5.67, 1.36, 15.26], [-4.25, 5.62, 16.58], [-4.25, 3.83, 17.1], [-5.67, 0.89, 17.1], [-4.25, 2.04, 17.61], [-5.67, 0.42, 18.94], [-5.67, 4.51, 19.45], [-4.25, 1.57, 19.45], [-5.67, 2.73, 19.97], [-4.25, 1.12, 21.32], [-4.25, 5.22, 21.79], [-5.67, 2.26, 21.83], [-4.25, 3.43, 22.28], [-5.66, 1.87, 23.76], [-5.66, 0.04, 24.17], [-4.25, 3.17, 24.1], [-5.67, 4.14, 24.69], [-1.42, 2.82, 7.18], [-1.42, 1.03, 7.66], [-2.83, 3.79, 7.74], [-1.42, 5.09, 8.09], [-2.84, 3.54, 9.57], [-2.83, 1.75, 10.05], [-1.42, 4.71, 10.02], [-2.83, 5.85, 10.52], [-1.42, 4.25, 11.87], [-1.42, 2.47, 12.38], [-2.83, 5.41, 12.38], [-1.42, 0.68, 12.9], [-2.83, 4.94, 14.22], [-2.83, 3.15, 14.74], [-1.42, 0.21, 14.74], [-2.83, 1.36, 15.26], [-1.42, 5.62, 16.58], [-1.42, 3.83, 17.1], [-2.83, 0.89, 17.1], [-1.42, 2.04, 17.61], [-2.83, 0.42, 18.94], [-2.83, 4.51, 19.45], [-1.42, 1.57, 19.45], [-2.84, 2.73, 19.97], [-1.42, 1.12, 21.32], [-1.42, 5.22, 21.78], [-2.83, 2.26, 21.83], [-1.43, 3.43, 22.29], [-2.84, 1.87, 23.76], [-2.84, 0.04, 24.17], [-1.4, 3.17, 24.11], [-2.83, 4.14, 24.69], [-15.59, 2.82, 7.18], [-15.59, 1.03, 7.66], [-0.0, 3.79, 7.74], [-15.59, 5.09, 8.09], [-0.0, 3.54, 9.57], [-17.0, 1.75, 10.05], [-15.59, 4.71, 10.02], [-0.0, 5.85, 10.52], [-15.59, 4.25, 11.87], [-15.59, 2.47, 12.38], [0.0, 5.41, 12.38], [-15.59, 0.68, 12.9], [-17.01, 4.94, 14.22], [0.0, 3.15, 14.74], [-15.59, 0.21, 14.74], [0.0, 1.36, 15.26], [-15.59, 5.62, 16.58], [-15.59, 3.83, 17.1], [-17.01, 0.89, 17.1], [-15.59, 2.04, 17.61], [0.0, 0.42, 18.94], [0.0, 4.51, 19.45], [-15.59, 1.57, 19.45], [-0.01, 2.73, 19.97], [-15.6, 1.1, 21.3], [-15.63, 5.19, 21.78], [-16.99, 2.27, 21.84], [-15.62, 3.41, 22.31], [-0.03, 1.85, 23.77], [-0.08, 0.01, 24.09], [-15.55, 2.97, 24.37], [-16.99, 4.15, 24.72], [-2.32, 2.54, 48.79], [-6.18, 2.54, 48.78], [-6.6, 0.01, 48.81], [-1.9, 0.01, 48.82], [-4.25, 4.23, 48.08], [-4.25, 1.09, 47.72], [-5.76, 5.49, 47.21], [-2.74, 5.49, 47.21], [-1.85, 3.89, 46.7], [-6.64, 3.88, 46.69], [-6.6, 0.86, 46.06], [-1.9, 0.87, 46.07], [-4.24, 5.28, 45.64], [-4.25, 2.55, 45.42], [-12.75, 2.54, 45.07], [-0.02, 2.58, 45.3], [-8.48, 2.57, 45.31], [-12.76, 5.68, 45.05], [-10.44, 4.07, 44.66], [-15.05, 4.03, 44.64], [-15.21, 1.14, 44.21], [-10.34, 1.17, 44.23], [-2.3, 5.55, 43.7], [-6.19, 5.52, 43.7], [-11.23, 5.47, 43.71], [-14.27, 5.46, 43.7], [-6.64, 2.87, 43.56], [-1.87, 2.92, 43.56], [-12.74, 4.07, 42.98], [-4.24, 1.38, 42.88], [-12.76, 0.88, 42.71], [-4.27, 4.0, 42.45], [-10.36, 5.2, 42.02], [-15.12, 5.16, 42.0], [-14.71, 2.54, 41.89], [-10.81, 2.58, 41.89], [-5.76, 2.55, 41.9], [-2.75, 2.58, 41.91], [-1.85, 1.0, 41.41], [-6.57, 0.94, 41.38], [-6.65, 3.75, 40.74], [-1.91, 3.8, 40.75], [-4.24, 2.32, 40.38], [-4.25, 5.5, 40.16], [-12.76, 5.53, 40.14], [-0.0, 5.51, 40.15], [-8.5, 5.51, 40.15], [-12.76, 2.81, 39.91], [-10.35, 1.39, 39.55], [-15.09, 1.34, 39.55], [-15.15, 4.15, 38.89], [-10.44, 4.21, 38.92], [-2.3, 2.6, 38.41], [-6.2, 2.57, 38.4], [-11.25, 2.59, 38.4], [-14.26, 2.56, 38.39], [-6.64, 5.83, 38.28], [-1.89, -0.02, 38.3], [-12.73, 1.14, 37.85], [-4.24, 4.32, 37.62], [-12.77, 3.75, 37.41], [-4.27, 1.06, 37.18], [-10.36, 2.26, 36.75], [-15.12, 2.22, 36.73], [-14.71, 5.49, 36.62], [-10.81, 5.52, 36.63], [-5.76, 5.49, 36.63], [-2.75, 5.52, 36.64], [-1.85, 3.94, 36.14], [-6.57, 3.88, 36.12], [-6.65, 0.81, 35.48], [-1.91, 0.86, 35.48], [-4.24, 5.27, 35.12], [-4.25, 2.56, 34.89], [-12.76, 2.59, 34.87], [-0.0, 2.57, 34.88], [-8.5, 2.57, 34.88], [-12.76, 5.75, 34.65], [-10.35, 4.33, 34.29], [-15.09, 4.28, 34.29], [-15.15, 1.21, 33.63], [-10.44, 1.27, 33.65], [-2.3, 5.54, 33.14], [-6.2, 5.51, 33.14], [-11.25, 5.53, 33.13], [-14.26, 5.5, 33.12], [-6.64, 2.89, 33.02], [-1.89, 2.92, 33.03], [-12.73, 4.09, 32.53], [-4.25, 1.34, 32.34], [-12.77, 0.82, 32.15], [-4.26, 4.01, 32.03], [-10.36, 5.23, 31.48], [-15.14, 5.17, 31.47], [-14.71, 2.53, 31.31], [-10.81, 2.55, 31.31], [-5.76, 2.6, 31.33], [-2.74, 2.61, 31.34], [-1.8, 1.05, 30.84], [-6.67, 1.02, 30.83], [-6.54, 3.99, 30.34], [-1.98, 4.02, 30.36], [-4.25, 2.36, 29.99], [-4.26, 5.53, 29.91], [-12.76, 5.47, 29.66], [-0.03, 5.47, 29.76], [-8.48, 5.48, 29.75], [-12.76, 2.58, 29.42], [-10.44, 1.14, 28.8], [-15.07, 1.14, 28.81], [-15.12, 3.98, 28.65], [-10.4, 3.98, 28.66], [-11.28, 2.53, 27.83], [-14.23, 2.53, 27.83], [-12.76, 1.16, 27.19], [-12.76, 3.82, 27.14], [-10.29, 2.43, 26.16], [-15.22, 2.43, 26.15], [-14.96, 5.49, 26.53], [-10.55, 5.49, 26.53]], "largest_force_eV_per_A": 0.077}, "notes_on_the_results": {"warnings": ["Ba₄Ta₂O₉'s bare levels, and so the dipole, are those of its partly filled plane, and may be far from a real surface's. So may the line-up, where the crystals hardly bond."]}, "run_times": ["structure search with the learned potential PET-MAD and D3 (312 atoms): 894 s on 16 vCPUs (AMD EPYC).", "r²SCAN+rVV10 potentials and edges of a bulk crystal in our DFT code, 2 runs (4 to 30 atoms): 5 to 9 s each on 16 vCPUs (AMD EPYC).", "HSE06 band edges of a bulk crystal in our DFT code (4 atoms): 6 s on 16 vCPUs (AMD EPYC).", "HSE06 band edges of a bulk crystal in our DFT code (30 atoms): 21 s on 60 vCPUs (AMD EPYC).", "r²SCAN+rVV10 relaxation of a slab in our DFT code (312 atoms): 2,031 s on 60 vCPUs (Intel Xeon).", "r²SCAN+rVV10 single point of a slab in our DFT code (312 atoms): 691 s on 60 vCPUs (Intel Xeon).", "r²SCAN+rVV10 relaxation of a slab in our DFT code, 2 runs (120 to 192 atoms): 265 to 325 s each on 16 vCPUs (AMD EPYC, Intel Xeon).", "r²SCAN+rVV10 single point of a slab in our DFT code, 2 runs (120 to 192 atoms): 138 to 209 s each on 16 vCPUs (Intel Xeon)."]}